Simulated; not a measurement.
{"film": "amorphous In–Ga–Zn oxide (In:Ga:Zn = 3:1:2)", "defect": "an oxygen vacancy", "series": "Oxygen vacancies in amorphous In–Ga–Zn oxide (In:Ga:Zn = 3:1:2), from site to site", "method": "Plane-wave PAW DFT in our DFT code, at the one k-point (¼, ¼, ¼) and at the film's own fixed lattice. r²SCAN found the structures, with the middle of a smooth cutoff at 330 eV in the searches and then at 540 eV. HSE06, DD-PBE0 and HISS are single points at those structures, at 510 eV. DD-PBE0 has 1/ε∞ = 0.26 of exact exchange, by the film's calculated ε∞, and HISS is a double range-separated hybrid. An even number of electrons was relaxed without spin, and then tested for a lower magnetic state in r²SCAN, but in the hybrids only at saddles with a narrow gap. \"HSE06, relaxed\" is no single point, but has each structure converged again in HSE06. At each charge DFT relaxed starting structures about the site, and for a full shell that stayed there a learned potential proposed more. The lowest form at the site was taken, which needn't be the lowest in the cell. Where hops were searched, it then settled, step by step, into any lower minimum that it reaches with its electrons kept, either over less than 0.2 eV or, if that minimum is no hop away, by a way no higher than its lowest hop. Values are for the settled form unless they say otherwise. A vacancy lies at that O site of the perfect film which is left over when all O are matched to those by the least movement, so it can move while trapped electrons stay on some of the same metals. An ionised one often settles at another site, and its main level then includes that move. Annealing, which wasn't done, would let an ionised one find lower sites and the glass close up further about it, and so raise its levels. A hop moves an O or H by over 1.5 Å to another site, or changes what an H is bonded to. It keeps any trapped electrons at every minimum and saddle on its way, and in r²SCAN has a barrier back of at least 0.15 eV. Its barrier is r²SCAN's highest saddle over the start, with no zero-point energy or correction for images. Where it has several, those within 0.1 eV of that one were tested too, and some lower ones, as where its prefactor is large. Its rate adds the waiting time over any of them that lengthens the wait by a quarter or more in some method. An untested one may still be the slowest. A rate is along that one way, and counts no time in any minimum but the start. A hop's end may fall further. A single hop may be undone, so these aren't the activation energies of diffusion. Climbing-image nudged elastic bands (NEBs) ran towards the likeliest neighbouring minima. A saddle was sought at each hump, and any that converged was relaxed down both sides, until saddles, or NEBs with no hump, joined the two ends, or a few rounds had run. The lowest hops found are given, with each sort of end in turn. Rates are from harmonic transition-state theory with quantum modes and no thermal expansion, times Skodje and Truhlar's tunnelling factor for a parabolic barrier. A prefactor is one saddle's rate divided by exp(−barrier/kT), so it includes the zero-point energy, which the barrier leaves out. Every method's rate has r²SCAN's prefactor, in which any other mode within 15 cm⁻¹ of zero counts as 15. The modes are the whole cell's, at the lower cutoff. Structures and charges are r²SCAN's. In, Ga and Zn count as bonded to O within 2.65, 2.35 and 2.5 Å, and to H within 2.45, 2.2 and 2.25. A bond to O is broken or made if it passes that by 0.15 Å on both sides. Coordinates are in Å from the O, the vacant site, the H or the middle of two H.", "film's_making": "The film is modelled by 7 cubic, periodic and stoichiometric cells of 168 atoms, with no surface and no hydrogen of their own. A learned potential cooled each from a melt, at 10 K/ps from 1,900 to 700 K, at no pressure. 1 more of this film's cells was dropped for beginning to crystallise. r²SCAN relaxed the cells to zero pressure, though a cube keeps a shear stress of about 1 GPa, and aged them: it put a vacancy (neutral, and +2) or a proton at each O, or a hydride beside each metal atom, relaxed, undid that and relaxed again, and kept any form that was over 0.04 eV lower with no O–O or metal–metal bond. A wider search can still find lower ones. A sputtered or ALD film isn't made so, and its structure may differ.", "known_errors": "At 34 sites r²SCAN's search was repeated with twice the effort and another seed. Of their 50 lowest barriers, 37 stayed within 0.05 eV. The rest moved by a median of 24%, and three several-fold, mostly as the defect began in another form. At the full cutoff and with opposite finite differences, 12 hops' r²SCAN prefactors moved by 0.08 of a decade (root mean square; 20%), but the harmonic approximation itself wasn't tested. Converged again in cells eight times as large, in r²SCAN at the lower cutoff, 61 barriers moved by 0.10 eV (root mean square; 12% of their mean), and most where the defect rearranges the film widely. Nine more had saddles whose filled level lay over r²SCAN's conduction edge or within 0.3 eV of it, and at least four of those ionised. Even with their electrons kept at the defect, the nine fell by 25% on average (17% in HSE06 at those structures), and two by over 75%. At the same structures, 31 r²SCAN barriers differed in VASP by 0.05 eV (root mean square; 6%). Against the RPA at the same structures, 36 barriers of defects with H were on average 12% lower in r²SCAN, and 7 to 8% in HSE06 and DD-PBE0, while HISS's scattered by 12%. For 24 of bare vacancies, the root mean square difference was 5% in HSE06 and DD-PBE0, 10% in r²SCAN and 14% in HISS. ", "lab_check": "We found no measured barrier or rate that is known to be this defect's, so these values are unchecked. Models of films' anneals and transistors' drift that were built on like calculations have missed their tests against measurements.", "cell": {"atoms": "In36 Ga12 Zn24 O96", "side_Å": 12.87, "film's_density_g/cm³": 6.19}, "site": "cell 2, site 145 (In2Ga), an O that was chosen at random, apart from its cell's others", "charges": [{"charge": "+2", "start": {"vacant_O_site_in_the_perfect_film": {"its_metals_(and_how_many_O_each_has)": "Ga at 1.90 Å (5 O), In at 2.04 Å (5 O), In at 2.20 Å (6 O)", "Bader_charge_e": -1.31, "electron's_potential_energy_over_the_mean_at_O_eV": 0.29}}, "search": "12 relaxations at neighbouring places, 20 NEBs and 24 saddles", "hops": [{"hop": "the vacancy moves", "saddles_on_the_way": 1, "film's_change": {"furthest_move": "O by 1.58 Å", "move_over_0.5_Å": "3 O, 1 In, 1 Ga and 1 Zn", "bonds_broken": "2 In–O, 2 Ga–O and 2 Zn–O", "bonds_made": "4 In–O and 1 Zn–O"}, "saddle": {"its_unstable_mode_moves_most": "O", "moving_O's_metals": "Ga at 1.86 Å (5 O), In at 2.06 Å (5 O)", "atoms_within_3.5_Å_of_the_moving_O_xyz": "O 0.00 0.00 0.00; Ga -0.41 1.39 -1.16; In 1.25 -0.68 1.49; Ga -1.54 1.10 1.68; O -2.07 1.58 0.01; O -0.56 -0.14 2.69; O 1.43 1.67 -1.83; O 2.97 -0.99 0.04; O -1.50 1.20 -2.65; In -0.68 -2.69 -1.76; Zn 3.05 0.61 -1.25", "imaginary_wavenumber_cm⁻¹": 128}, "end": {"metals_about_the_emptied_site": "InGa3"}, "end_over_the_start_eV": {"r²SCAN": -0.26, "HSE06": -0.22, "DD-PBE0": -0.22, "HISS": -0.21, "HSE06, relaxed": -0.22}, "barrier_eV": {"r²SCAN": 0.53, "HSE06": 0.56, "DD-PBE0": 0.57, "HISS": 0.59, "HSE06, relaxed": 0.57}, "barrier's_range_across_methods": {"eV": 0.07, "percent_of_their_mean": 12}, "zero-point_change_eV": -0.04, "rates": {"100 °C": {"prefactor_THz": 36.0, "log10_of_the_rate_per_second": {"r²SCAN": 6.5, "HSE06": 6.0, "DD-PBE0": 5.9, "HISS": 5.5, "HSE06, relaxed": 5.8}, "range_in_decades": 0.9}, "250 °C": {"prefactor_THz": 33.0, "log10_of_the_rate_per_second": {"r²SCAN": 8.5, "HSE06": 8.1, "DD-PBE0": 8.0, "HISS": 7.8, "HSE06, relaxed": 8.0}, "range_in_decades": 0.6}, "400 °C": {"prefactor_THz": 32.0, "log10_of_the_rate_per_second": {"r²SCAN": 9.6, "HSE06": 9.3, "DD-PBE0": 9.2, "HISS": 9.1, "HSE06, relaxed": 9.2}, "range_in_decades": 0.5}}}, {"hop": "the vacancy moves", "saddles_on_the_way": 1, "film's_change": {"furthest_move": "O by 2.60 Å", "move_over_0.5_Å": "4 O, 2 In, 3 Ga and 1 Zn", "bonds_broken": "2 In–O, 4 Ga–O and 2 Zn–O", "bonds_made": "2 In–O, 2 Ga–O and 1 Zn–O"}, "saddle": {"its_unstable_mode_moves_most": "Ga", "moving_O's_metals": "Zn at 2.04 Å (5 O), Ga at 2.09 Å (6 O), In at 2.14 Å (4 O), Ga at 2.19 Å (5 O)", "atoms_within_3.5_Å_of_the_moving_O_xyz": "O 0.00 0.00 0.00; Zn 1.43 -0.69 -1.28; Ga -0.29 1.75 1.10; In -0.53 -1.92 0.80; Ga -0.51 1.43 -1.58; O -1.59 2.01 -0.26; O 1.52 2.27 0.46; O 1.27 1.15 -2.23; O 1.36 -2.54 0.11; O -2.32 -1.72 -0.19; O 3.09 -0.06 -0.43; O 0.41 1.38 2.82", "imaginary_wavenumber_cm⁻¹": 72}, "end": {"metals_about_the_emptied_site": "In2GaZn"}, "end_over_the_start_eV": {"r²SCAN": 0.38, "HSE06": 0.28, "DD-PBE0": 0.28, "HISS": 0.18, "HSE06, relaxed": 0.27}, "barrier_eV": {"r²SCAN": 0.61, "HSE06": 0.55, "DD-PBE0": 0.56, "HISS": 0.51, "HSE06, relaxed": 0.55}, "barrier's_range_across_methods": {"eV": 0.1, "percent_of_their_mean": 18}, "zero-point_change_eV": -0.02, "rates": {"100 °C": {"prefactor_THz": 15.0, "log10_of_the_rate_per_second": {"r²SCAN": 4.9, "HSE06": 5.7, "DD-PBE0": 5.6, "HISS": 6.2, "HSE06, relaxed": 5.8}, "range_in_decades": 1.3}, "250 °C": {"prefactor_THz": 16.0, "log10_of_the_rate_per_second": {"r²SCAN": 7.3, "HSE06": 7.9, "DD-PBE0": 7.8, "HISS": 8.2, "HSE06, relaxed": 7.9}, "range_in_decades": 1.0}, "400 °C": {"prefactor_THz": 16.0, "log10_of_the_rate_per_second": {"r²SCAN": 8.6, "HSE06": 9.1, "DD-PBE0": 9.0, "HISS": 9.4, "HSE06, relaxed": 9.1}, "range_in_decades": 0.7}}}, {"hop": "the vacancy moves", "saddles_on_the_way": 2, "film's_change": {"furthest_move": "O by 2.40 Å", "move_over_0.5_Å": "8 O, 3 In and 1 Zn", "bonds_broken": "4 In–O, 2 Ga–O and 2 Zn–O", "bonds_made": "3 In–O and 1 Zn–O"}, "saddle": {"its_unstable_mode_moves_most": "O", "moving_O's_metals": "In at 2.01 Å (4 O), In at 2.04 Å (5 O)", "atoms_within_3.5_Å_of_the_moving_O_xyz": "O 0.00 0.00 0.00; In 0.26 0.04 -2.00; In 1.24 -0.56 1.52; O 2.16 -1.87 -0.05; Ga 0.79 -3.04 -0.48; O -1.41 0.93 -2.75; Zn -0.69 1.65 2.71; O 2.59 1.03 1.82; O 0.31 0.15 3.39; O -2.40 0.98 2.25; O -1.02 -3.24 -0.82; O -2.62 -1.89 1.35", "imaginary_wavenumber_cm⁻¹": 61}, "end": {"metals_about_the_emptied_site": "In2Ga"}, "end_over_the_start_eV": {"r²SCAN": 0.25, "HSE06": -0.01, "DD-PBE0": -0.04, "HISS": -0.4, "HSE06, relaxed": -0.01}, "barrier_eV": {"r²SCAN": 0.89, "HSE06": 0.72, "DD-PBE0": 0.71, "HISS": 0.51, "HSE06, relaxed": 0.74}, "barrier's_range_across_methods": {"eV": 0.38, "percent_of_their_mean": 53}, "zero-point_change_eV": 0.06, "rates": {"100 °C": {"prefactor_THz": 1.8, "log10_of_the_rate_per_second": {"r²SCAN": 0.3, "HSE06": 2.5, "DD-PBE0": 2.6, "HISS": 5.4, "HSE06, relaxed": 2.3}, "range_in_decades": 5.1}, "250 °C": {"prefactor_THz": 2.6, "log10_of_the_rate_per_second": {"r²SCAN": 3.9, "HSE06": 5.4, "DD-PBE0": 5.5, "HISS": 7.6, "HSE06, relaxed": 5.3}, "range_in_decades": 3.7}, "400 °C": {"prefactor_THz": 3.1, "log10_of_the_rate_per_second": {"r²SCAN": 5.9, "HSE06": 7.1, "DD-PBE0": 7.2, "HISS": 8.7, "HSE06, relaxed": 7.0}, "range_in_decades": 2.9}}}]}, {"charge": "0", "start": {"vacant_O_site_in_the_perfect_film": {"its_metals_(and_how_many_O_each_has)": "Ga at 1.90 Å (5 O), In at 2.04 Å (5 O), In at 2.20 Å (6 O)", "Bader_charge_e": -1.31, "electron's_potential_energy_over_the_mean_at_O_eV": 0.29}, "trapped_electrons": {"of_the_highest_filled_level": "In with 3 O has 35% (and gains 0.95 e)"}}, "search": "13 relaxations at neighbouring places, 13 NEBs and 18 saddles", "ionising": "It can give electrons to the conduction band. In r²SCAN the lowest such way found has its top 0.18 eV over the start. That is only an upper bound, and has no rate, since the band lies well over its true edge at this k-point.", "hops": "None with a converged saddle and its electrons trapped all the way was found within about 3.5 eV, which doesn't show that there is none."}], "note_on_the_runs": "A run of rough relaxations has up to four, with the time of all and the steps of the longest.", "run_times": ["rough r²SCAN relaxations of a search, in our DFT code, 7 runs (167 atoms): 28 to 500 s each on 8 vCPUs (AMD EPYC, Intel Xeon).", "rough r²SCAN bands, with their saddles and descents, in our DFT code, 33 runs (167 atoms): 143 to 1,441 s each on 8 vCPUs (AMD EPYC).", "r²SCAN saddle search and single point, in our DFT code, 4 runs (167 atoms): 262 to 568 s each on 8 vCPUs (AMD EPYC).", "single points in HSE06, DD-PBE0, HISS, with the search for lower states, in our DFT code, 6 runs (167 atoms): 38 to 53 s each on one H200.", "HSE06 saddle search and single point, in our DFT code, 3 runs (167 atoms): 29 to 40 s each on one H200.", "r²SCAN relaxation and single point, in our DFT code, 3 runs (167 atoms): 257 to 272 s each on 8 vCPUs (AMD EPYC).", "HSE06 relaxation and single point, in our DFT code, 3 runs (167 atoms): 26 to 33 s each on one H200.", "the whole cell's rough r²SCAN force constants, by finite differences, in our DFT code, 4 runs (167 atoms): 158 to 230 s each on one H200."]}